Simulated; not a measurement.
{"formula": "Fe6AlSi5", "space_group": "Immm", "property": "a calculation that gave no result", "of": {"calculation": "a search for hops in a learned potential", "settings": {"ion": "Fe", "by": "vacancy"}}, "method": {"name": "a search for hops in a learned potential, for the crystal as relaxed in r²SCAN", "program": "UPET 0.3.1, and the DFT code"}, "structure": {"cell": {"a": 3.873, "b": 5.481, "c": 11.617}, "sites": [["Fe", "4g", 0, 0.2584, 0], ["Fe", "8l", 0, 0.2457, 0.3302], ["Al", "2b", 0, 0.5, 0.5], ["Si", "2c", 0.5, 0.5, 0], ["Si", "4i", 0, 0, 0.1636], ["Si", "4j", 0.5, 0, 0.3326]], "relaxed_in": "r²SCAN", "starting_structure": "a guess, made by putting other elements into another crystal's structure, and relaxing or resizing it with learned potentials"}, "ground_state": {"method": "r²SCAN", "program": "dft", "energy_above_hull_meV_per_atom": 0, "magnetic_order": "none"}, "notes_on_the_results": {"notes": ["No barrier is given for Fe by vacancies, since the lowest path that was found between Fe's own sites needs a hop of 2.69 Å, while Si's lie 2.35 Å from them, so that a cycle of jumps through those, which isn't tried, may be lower. So DFT had no sound path to calculate. The search ran in the learned potential PET-MAD, in a supercell of 96 atoms that repeats every 9.5 Å, with the crystal's lattice held. The vacancy and its saddles were then relaxed again in a cell of 288 atoms (15.0 Å), whose energies are given. The vacancy is lowest at Fe1. It is 0.27 eV higher at Fe2. Energies are counted from the vacancy's lowest form. The vacancy's lowest hops are one from Fe1 to Fe1, of 2.65 Å along b, with its saddle at 3.08 eV; one from Fe2 to Fe2, of 2.69 Å along b, at 3.18 eV; one from Fe2 to Fe2, of 2.69 Å, at 3.28 eV; one from Fe1 to Fe2, of 2.76 Å, at 3.83 eV; one from Fe2 to Fe2, of 2.79 Å along b, at 4.01 eV. Of 13 candidate hops, 6 were followed to a saddle. The search dropped 7 of the 13 beforehand, for lying over about 5 eV halfway or for sliding to another resting place. As the potential relaxes them, without DFT, the hops that it followed to a saddle cross the crystal in the ab plane at 3.28 eV, which fails a check and may be far off. That figure doesn't count as a value. Every barrier, place, length and energy here, but the perfect crystal's, comes from structures that the learned potential relaxed and DFT didn't. Within one search, any second potential only recalculates the energies, with no atom moved, and its figures aren't given here."]}, "run_times": {"this_calculation": ["The learned potential PET-MAD, relaxations and nudged elastic bands for a vacancy's hops, then single points of the smaller cell in PET-OMat (95 atoms, at least 6 paths, minima and saddles relaxed again with 287 atoms): 6.8 min on 16 vCPUs (AMD EPYC)."]}}